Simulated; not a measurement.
{"subject": "Segregation of Cu to the Σ13 (510)[001] symmetric tilt boundary of Mo (bcc)", "series": ["Guests at the Σ13 (510)[001] symmetric tilt boundary of Mo (bcc), in which the guest changes", "Cu at the grain boundaries of Mo (bcc), in which the boundary changes", "Cu at the Σ13 (510)[001] symmetric tilt boundary of bcc metals, in which the host changes"], "method": "Plane-wave PAW r²SCAN, at a cutoff of 450 eV, with no spin–orbit coupling, zero-point energy or entropy. The periodic cell has 126 sites and one guest for every 0.76 nm² of the boundary, 9.3 Å from its images. Its size is fixed, and its second boundary, whose atoms are held, is 13.2 Å away. The learned potential PET-MAD proposed forms at the boundary from 22 starts. r²SCAN relaxed 6 of those forms, mostly the likeliest to be lowest. The perfect crystal, in a cell of 128 sites, was searched likewise. The starts had the guest both on sites and in holes, and an atom that it replaces goes to the perfect crystal. A guest beside a vacancy wasn't tried, and a large one may lie lower there. Relaxations ran to 0.015 eV/Å, looser than the program's default, on 6 k-points with a Gaussian smearing of 0.25 eV. Each energy is a single point on 30 k-points, at a smearing of 0.15 eV, with a search for lower electronic states, extrapolated to no smearing. In those the program solves a few k-points and interpolates to the rest, which isn't its default, and the search's trials take a coarser mesh. The other cells' meshes are about as dense. The other methods are such single points on r²SCAN's lowest structures, scaled to their own volume of Mo: PBEsol (360 eV, lengths × 0.9932) and RPBE (360 eV, lengths × 1.008). Neighbours are an element's atoms up to 1.25 times as far as its nearest. A segregation energy is a form's energy less that of the guest's lowest form in the perfect crystal, so a negative one means that the boundary binds it. Whether the guest would dissolve or precipitate isn't tested.", "known_errors": "In our tests on 14 cases in metals, twice the area moved the lowest segregation energy by 0.04 eV on average (6% of the mean size, and at most 0.20 eV), and the change in the work of separation by 0.05 eV on average (5% of the mean size, and at most 0.39 eV). Harder searches on other potentials found a form over 0.05 eV lower, in the bulk or at the boundary, in none of 40 random cases, and on the faces in 1 of 40.", "lab_check": "This sort missed its lab check, of segregation energies in metals. Differences between guests' enthalpies in one metal were off by 0.43 eV, or 139% of their measured size. The median of three of our higher-energy boundaries stood for a polycrystal. Ours is the lowest site's energy at 0 K, while a measurement is made hot, and averages over many sites.", "clean_boundary": {"method": "r²SCAN", "crystal": "bcc", "sigma": 13, "disorientation_deg": 22.62, "energy_J_m2": 1.951, "excess_volume_A": 0.21, "work_of_separation_J_m2": 4.9, "roomiest_hole_radius_A": 2.31, "roomiest_hole_radius_in_the_bulk_A": 1.76, "repeat_in_coincidence_cells": 1, "found_by": "A search of 3,068 trials on interatomic potentials, ranked by the learned PET-MAD, varied the grains' slide, the boundary's number of atoms and its repeat, at the crystal's composition. r²SCAN relaxed the lowest candidates, and this is the lowest of those that ended soundly, or the simplest that ties with it."}, "in_the_perfect_crystal": [{"form": "in place of Mo", "r²SCAN": {"site_without_the_guest": {"neighbours": "14 Mo at a mean 2.91 Å", "Voronoi_volume_A3": 15.6}, "guest_to_neighbours_A": {"Mo": [2.74, 2.75, 2.75, 2.75, 2.75, 2.75, 2.75, 2.75, 3.1, 3.1, 3.1, 3.1, 3.1, 3.1]}, "guest_Voronoi_volume_A3": 15.7, "largest_move_of_the_host_A": 0.05, "guest_Bader_charge_e": -0.36}}], "at_the_boundary": [{"form": "interstitial, on the plane", "such_places_per_nm2": 3.95, "r²SCAN": {"nearest_site_of_the_clean_cell_A": 2.28, "guest_to_neighbours_A": {"Mo": [2.47, 2.47, 2.47, 2.47, 2.48, 2.48, 2.5, 2.51, 3.0]}, "guest_Voronoi_volume_A3": 12.7, "largest_move_of_the_host_A": 0.2, "guest_Bader_charge_e": -0.81, "segregation_energy_eV": -1.02}}, {"form": "in place of Mo, 1.3 Å from the plane", "such_places_per_nm2": 7.9, "r²SCAN": {"site_without_the_guest": {"neighbours": "10 Mo at a mean 2.78 Å", "Voronoi_volume_A3": 16.1}, "guest_to_neighbours_A": {"Mo": [2.53, 2.57, 2.57, 2.61, 2.62, 2.7, 2.7, 2.75, 3.07, 3.11, 3.14]}, "guest_Voronoi_volume_A3": 15.1, "largest_move_of_the_host_A": 0.17, "guest_Bader_charge_e": -0.54, "segregation_energy_eV": -0.94}}, {"form": "in place of Mo, on the plane (the tightest site)", "such_places_per_nm2": 3.95, "r²SCAN": {"site_without_the_guest": {"neighbours": "13 Mo at a mean 2.84 Å", "Voronoi_volume_A3": 15.0}, "guest_to_neighbours_A": {"Mo": [2.65, 2.65, 2.65, 2.66, 2.7, 2.7, 2.71, 2.72, 2.9, 2.9, 3.09, 3.14, 3.14]}, "guest_Voronoi_volume_A3": 14.8, "largest_move_of_the_host_A": 0.11, "guest_Bader_charge_e": -0.45, "segregation_energy_eV": -0.43}}, {"form": "in place of Mo, 2.2 Å from the plane", "such_places_per_nm2": 7.9, "r²SCAN": {"site_without_the_guest": {"neighbours": "12 Mo at a mean 2.89 Å", "Voronoi_volume_A3": 16.5}, "guest_to_neighbours_A": {"Mo": [2.63, 2.63, 2.66, 2.66, 2.74, 2.86, 2.87, 2.98, 2.99, 3.11, 3.12, 3.23]}, "guest_Voronoi_volume_A3": 16.4, "largest_move_of_the_host_A": 0.1, "guest_Bader_charge_e": -0.45, "segregation_energy_eV": -0.41}}, {"form": "in place of Mo, 3.0 Å from the plane", "such_places_per_nm2": 7.9, "r²SCAN": {"site_without_the_guest": {"neighbours": "14 Mo at a mean 2.90 Å", "Voronoi_volume_A3": 15.4}, "guest_to_neighbours_A": {"Mo": [2.64, 2.64, 2.7, 2.7, 2.72, 2.72, 2.84, 2.84, 2.88, 2.91, 3.05, 3.14, 3.14]}, "guest_Voronoi_volume_A3": 15.2, "largest_move_of_the_host_A": 0.1, "guest_Bader_charge_e": -0.41, "segregation_energy_eV": -0.25}}, {"form": "in place of Mo, on the plane (the roomiest site)", "such_places_per_nm2": 3.95, "r²SCAN": {"site_without_the_guest": {"neighbours": "15 Mo at a mean 3.09 Å", "Voronoi_volume_A3": 18.9}, "guest_to_neighbours_A": {"Mo": [2.91, 2.91, 2.92, 2.93, 2.96, 2.96, 2.97, 2.97, 3.09, 3.1, 3.17, 3.17, 3.23, 3.55, 3.56]}, "guest_Voronoi_volume_A3": 19.0, "largest_move_of_the_host_A": 0.06, "guest_Bader_charge_e": -0.25, "segregation_energy_eV": -0.18}}], "lowest_form": {"segregation_energy_eV": {"r²SCAN": -1.02, "PBEsol": -0.93, "RPBE": -0.78}, "agreement": "The methods agree on the sign. In r²SCAN, PBEsol and RPBE the boundary binds the guest. They span 0.24 eV, or 24% of the largest."}, "cohesion": {"method": "The cell is parted at the weakest cut that was found for the clean boundary (others may be as weak) by 13 Å of vacuum, with a dipole correction, and relaxed. The change in the work of separation is the guest's energy on the faces less that in its lowest form at the boundary (Rice and Wang's measure), so a positive one strengthens it and a negative one embrittles it. This is ideal brittle parting, with no plasticity, and it matters only as far as the guest gathers there. r²SCAN relaxed 3 of the potential's forms on the faces.", "lab_check": "This sort passed its lab check, of the sign of a guest's effect on cohesion in metals. Most of those measurements are loose, and the size of the change is unchecked.", "with_the_guest_in_its_lowest_form_on_or_just_under_either_face": {"form": "in place of Mo, 0.6 Å beneath the outermost plane of a face, though open to the vacuum", "r²SCAN": {"site_without_the_guest": {"neighbours": "9 Mo at a mean 2.90 Å"}, "guest_to_neighbours_A": {"Mo": [2.61, 2.61, 2.64, 2.64, 2.96, 3.06, 3.06, 3.11, 3.12]}, "largest_move_of_the_host_A": 0.14, "guest_Bader_charge_e": -0.39, "change_in_work_function_eV": 0.0, "segregation_energy_eV": -1.85}, "change_in_work_of_separation_eV_per_guest": {"r²SCAN": -0.84, "PBEsol": -0.82, "RPBE": -0.96}, "at_this_coverage": {"r²SCAN": {"J_m2": -0.18, "percent_of_the_clean_work": -3.6}}, "agreement": "The methods agree on the sign. In r²SCAN, PBEsol and RPBE it lowers the work of separation of the boundary. They span 0.14 eV, or 15% of the largest."}, "with_the_guest_left_where_that_cut_finds_it": {"form": "added, 0.5 Å beyond the outermost plane of a face", "r²SCAN": {"guest_to_neighbours_A": {"Mo": [2.56, 2.56, 2.66, 2.66, 2.75, 2.96]}, "largest_move_of_the_host_A": 0.08, "guest_Bader_charge_e": -0.48, "change_in_work_function_eV": 0.17, "segregation_energy_eV": -1.43}, "change_in_work_of_separation_eV_per_guest": {"r²SCAN": -0.41, "PBEsol": -0.43, "RPBE": -0.6}, "at_this_coverage": {"r²SCAN": {"J_m2": -0.09, "percent_of_the_clean_work": -1.8}}, "agreement": "The methods agree on the sign. In r²SCAN, PBEsol and RPBE it lowers the work of this parting, which isn't the easiest. They span 0.19 eV, or 32% of the largest."}}, "structure": {"about": "The lowest form at the boundary, relaxed in r²SCAN, in Å, from the guest outwards. The boundary is normal to z.", "cell": [[4.726, 8.033, 0.0], [-4.726, 8.033, 0.0], [0.0, 0.0, 26.383]], "atoms": "Cu 0.00 0.00 0.00; Mo 0.00 -0.63 2.39; Mo 0.00 -0.63 -2.39; Mo 1.65 1.26 -1.34; Mo -1.65 1.26 1.34; Mo -1.66 1.26 -1.34; Mo 1.66 1.26 1.34; Mo 1.65 -1.89 0.00; Mo -1.65 -1.89 0.00; Mo 0.00 3.00 0.00; Mo -3.15 -0.64 2.22; Mo 3.15 -0.64 -2.23; Mo 3.16 -0.64 2.22; Mo -3.16 -0.64 -2.23; Mo 0.00 2.54 -3.00; Mo 0.00 2.54 3.00; Mo 0.00 -3.60 1.62; Mo 0.00 -3.60 -1.62; Mo 1.58 -2.42 -3.49; Mo -1.58 -2.42 3.49; Mo -1.59 -2.42 -3.49; Mo 1.59 -2.42 3.49; Mo 1.57 0.65 -4.22; Mo -1.57 0.65 4.22; Mo -1.58 0.65 -4.22; Mo 1.58 0.65 4.22; Mo -1.57 4.40 -1.62; Mo -1.56 4.40 1.62; Mo 1.57 4.40 -1.62; Mo 1.57 4.40 1.62; Mo 3.16 2.55 -3.01; Mo -3.16 2.55 3.01; Mo -3.17 2.55 -3.01; Mo 3.17 2.55 3.01; Mo 1.56 -4.98 0.00; Mo -1.56 -4.98 0.00; Mo 0.00 -1.19 5.40; Mo 0.00 -1.19 -5.40; Mo 0.00 6.19 0.00; Mo 1.57 3.77 -4.77; Mo -1.58 3.77 -4.77; Mo -1.57 3.77 4.77; Mo 1.58 3.77 4.77; Mo 0.00 1.91 -6.02; Mo 0.00 1.91 6.02; Mo 3.15 -1.19 -5.36; Mo -3.15 -1.19 5.36; Mo 3.15 -1.19 5.36; Mo -3.16 -1.19 -5.36; Mo 0.00 -4.26 -4.77; Mo 0.00 -4.26 4.77; Mo 0.00 5.61 3.47; Mo 0.00 5.61 -3.47; Mo 0.01 -6.82 1.27; Mo -0.01 -6.82 -1.27; Mo -3.15 1.91 6.02; Mo 3.15 1.91 -6.02; Mo 3.15 1.91 6.02; Mo -3.15 1.91 -6.02; Mo 1.57 0.05 -7.23; Mo -1.58 0.05 -7.23; Mo -1.57 0.05 7.23; Mo 1.58 0.05 7.23; Mo 1.57 -3.04 -6.62; Mo -1.57 -3.04 6.62; Mo -1.58 -3.04 -6.62; Mo 1.58 -3.04 6.62; Mo 0.00 4.99 -6.62; Mo 0.00 4.99 6.62; Mo 0.00 -7.38 -4.19; Mo 0.00 -7.38 4.19; Mo 1.57 3.14 -7.88; Mo -1.57 3.14 7.88; Mo -1.58 3.14 -7.88; Mo 1.58 3.14 7.88; Mo 0.00 -1.82 -8.48; Mo 0.00 -1.82 8.48; Mo 0.00 1.31 9.04; Mo 0.00 1.31 -9.04; Mo -3.15 -1.82 8.47; Mo 3.15 -1.82 -8.47; Mo -3.15 -1.82 -8.47; Mo 3.15 -1.82 8.47; Mo 0.00 -4.89 -7.88; Mo 0.00 -4.89 7.88; Mo 3.15 1.31 -9.04; Mo -3.15 1.31 9.04; Mo -3.15 1.31 -9.04; Mo 3.15 1.31 9.04; Mo 1.57 -0.58 -10.23; Mo -1.58 -0.58 -10.23; Mo -1.57 -0.58 10.23; Mo 1.58 -0.58 10.23; Mo -1.58 -3.67 -9.75; Mo -1.57 -3.67 9.75; Mo 1.57 -3.67 -9.75; Mo 1.58 -3.67 9.75; Mo 0.00 4.37 -9.75; Mo 0.00 4.37 9.75; Mo 0.00 -7.99 -7.22; Mo 0.00 -7.99 7.22; Mo 1.57 2.59 -11.01; Mo -1.57 2.59 11.01; Mo -1.58 2.59 -11.01; Mo 1.58 2.59 11.01; Mo 0.00 -2.47 -11.59; Mo 0.00 -2.47 11.59; Mo 0.00 0.73 -11.92; Mo 0.00 0.73 11.92; Mo 3.15 -2.47 -11.59; Mo 3.15 -2.47 11.59; Mo -3.15 -2.47 -11.59; Mo -3.15 -2.47 11.59; Mo 0.00 -5.45 -11.01; Mo 0.00 -5.44 11.01; Mo 3.15 0.73 -11.92; Mo 3.15 0.73 11.92; Mo -3.15 0.73 -11.92; Mo -3.15 0.73 11.92; Mo 0.00 7.45 -10.22; Mo 0.00 7.45 10.22; Mo 1.57 -1.11 -13.19; Mo -1.58 -1.11 -13.19; Mo 0.00 3.78 -13.19; Mo 1.57 -4.25 -13.19; Mo -1.58 -4.25 -13.19; Mo 0.00 6.93 -13.19"}, "run_times": ["relaxations with the learned potential PET-MAD, which propose the guest's sites, 3 runs (126 to 128 atoms): 61 to 120 s each on 16 vCPUs (AMD EPYC, Intel Xeon).", "r²SCAN relaxation, 12 runs (126 to 129 atoms): 177 to 1,633 s each on 8 vCPUs (AMD EPYC, Intel Xeon).", "r²SCAN single point, with a search for lower electronic states, in the DFT code (128 atoms): 340 s on 16 vCPUs (AMD EPYC).", "r²SCAN single point, with a search for lower electronic states, in the DFT code, 10 runs (126 to 128 atoms): 44 to 75 s each on one H100.", "PBEsol stresses of the perfect crystal, for its lattice, in the DFT code (1 atoms): 5 s on 16 vCPUs (AMD EPYC).", "PBEsol single point, with a search for lower electronic states, in the DFT code, 2 runs (128 atoms): 23 to 25 s each on one H200.", "RPBE stresses of the perfect crystal, for its lattice, in the DFT code (1 atoms): 4 s on 16 vCPUs (AMD EPYC).", "RPBE single point, with a search for lower electronic states, in the DFT code, 6 runs (126 to 128 atoms): 21 to 59 s each on one H100.", "RPBE single point, with a search for lower electronic states, in the DFT code (128 atoms): 15 s on one H200.", "r²SCAN single point, with a search for lower electronic states, in the DFT code, 2 runs (126 atoms): 40 to 65 s each on one H200.", "PBEsol single point, with a search for lower electronic states, in the DFT code, 5 runs (126 to 127 atoms): 26 to 33 s each on one H100.", "r²SCAN relaxation (126 atoms): 16 s on one H200.", "r²SCAN relaxation, 4 runs (125 to 127 atoms): 16 to 28 s each on one H100.", "r²SCAN relaxation, 2 runs (125 to 126 atoms): 527 to 1,109 s each on 16 vCPUs (AMD EPYC, Intel Xeon)."]}